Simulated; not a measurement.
{"formula": "Fr2Hg3Te2", "space_group": "C2/m", "property": "orbital make-up of the electronic states", "method": {"name": "r²SCAN+rVV10, with Löwdin's projections of the states", "program": "our DFT code", "known_error": "In our tests on 61 crystals, our DFT code and VASP agreed within 0.05 eV on a centre and 1 point on a share nine times in ten, but another choice of orbitals often changes a share by 10 to 60% of itself, and typically moves a centre by 0.1 eV, or by 0.3 for an early metal's d and 0.7 for a metal's p."}, "notes": ["Our DFT code projects the states on free atoms' orbitals, made orthogonal by Löwdin's method, and our own script averages over energy, so counts and shares are approximate.", "A shell's centre is the mean energy of the middle 80% of its filled states, over all its element's atoms, and its marks are the means around their 10% and 90% points. Its count includes its share of the bonds, so a formally empty shell has one too.", "Energies are from the valence-band top, and states are counted down to −17 eV. A shell may have gaps between its marks, so its centre is a mean and needn't be a level. Weight in a distant band can pull a mark far out, and the centre too.", "The shares of the highest filled and the lowest empty state are means over any states that are degenerate with them. Those within 0.3 eV can differ, since a flatter band nearby can outweigh that state.", "These states are calculated without spin–orbit coupling, which would split Hg 5d and Te 5p.", "The remaining notes are on the crystal's structure and ground state.", "Nearly all the compounds of Fr from which the hull is built are copies of like elements' compounds, so a missing competing phase is likelier than usual."], "caution": "Some of these results are doubtful; see the notes after them.", "structure": {"cell": {"a": 14.577, "b": 4.821, "c": 7.966, "beta": 89.4}, "sites": [["Fr", "4i", 0.3565, 0, 0.7512], ["Hg", "2a", 0, 0, 0], ["Hg", "4i", 0.0686, 0, 0.6165], ["Te", "4i", 0.3489, 0, 0.2524]], "relaxed_in": "r²SCAN+rVV10", "starting_structure": "a guess, made by putting other elements into another crystal's structure, with its cell estimated from like compounds, by learned potentials and a fit to DFT's volumes"}, "values": {"filled_shells": {"Hg 5d": {"electrons_per_atom": 10.0, "centre_eV": -6.89, "lower_mark_eV": -7.8, "upper_mark_eV": -6.4}, "Te 5s": {"electrons_per_atom": 1.9, "centre_eV": -10.62, "lower_mark_eV": -10.9, "upper_mark_eV": -7.4}, "Te 5p": {"electrons_per_atom": 5.1, "centre_eV": -1.63, "lower_mark_eV": -4.6, "upper_mark_eV": -0.6}}, "shares_within_0.3_eV_of_the_valence_band_top_percent": {"Te 5p": 71, "Hg 5d": 3, "Te 5s": 1, "the rest": 25}, "shares_within_0.3_eV_of_the_conduction_band_bottom_percent": {"Te 5p": 24, "Te 5s": 5, "Hg 5d": 1, "the rest": 70}, "shares_of_the_highest_filled_state_percent": {"Te 5p": 75, "Hg 5d": 3, "Te 5s": 1, "the rest": 21}, "shares_of_the_lowest_empty_state_percent": {"Te 5p": 26, "Te 5s": 11, "Hg 5d": 1, "the rest": 62}}, "ground_state": {"method": "r²SCAN+rVV10", "program": "our DFT code", "energy_above_hull_meV_per_atom": 55, "magnetic_order": "none"}, "notes_on_the_results": {"notes": ["The rest of the states lies in shells that aren't named, such as most elements' outer s, or in no orbital, as between the atoms. At the conduction-band bottom it is so large that the named shells are a poor description. Most metals' empty p shells aren't projected on, so their neighbours' counts and shares take in part of that weight.", "The remaining notes are on the crystal's structure and ground state.", "In r²SCAN+rVV10, a gap as narrow as this crystal's is often half the real one, or less."]}, "run_times": {"this_property": ["Our DFT code, r²SCAN+rVV10 single point with density of states (7 atoms, 196 k-points, 1,008-point k-mesh for the density of states): 55 s on 16 vCPUs (Intel Xeon)."]}}